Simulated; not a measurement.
{"what": "One Ar atom of 15 eV hits chlorinated monoclinic HfO₂(-111), with 2.3 terminal Cl and 6.9 bridging Cl per nm², along the normal, as an ion from a plasma would", "aimed_at": "a point 0.1 Å from the highest Hf atom", "series": "Other records change one of the energy, the projectile, the angle, the aim and the surface.", "method": "Born–Oppenheimer dynamics on r²SCAN forces from plane-wave PAW DFT in VASP, at a cutoff of 400 eV, with the PAW files Cl_h, Hf_sv_GW, O_GW_new and Ar_GW, the Γ point, Gaussian smearing of 0.08 eV and no dipole correction. Our script moved the atoms by velocity Verlet, with a varying time step. The slab was relaxed in r²SCAN, to forces of 0.04 eV/Å, and starts at rest, with no thermal or zero-point motion. The Ar arrives as a neutral atom with 15 eV far from the surface, and stands for an ion that has been neutralised on its way in. The atoms at the slab's back are on weak springs, with friction and a mass of at least 16 daltons, so that they take up the shock as a deep solid would. Atoms over 6.5 Å to the side of the first contact have a weaker friction, which takes up what would have spread sideways, unless the projectile has touched them or they're off their sites. Spin-polarised states are tried as atoms come loose. They're also tried every 70 steps while a bond is broken. From 227 fs on, up to 32 more trials come every four steps while a recoil of B, C, N, O, S, Se, Mo or W that has been torn from its bonds has no moment, or has come back with a high spin (when a lower one is tried), and up to 20 of them every ten steps while a bond is broken and there's no spin. A torn recoil counts as loose. If a trial's state is lower, and the atom or group that gains the moment is loose, that gets the difference back as motion, having been pulled back by too high a state. Otherwise the difference is lost. Whatever comes clear of the slab is taken out of the cell, and its energy is corrected for the rest of its way by calculating it and the slab apart. The run ends 60 fs after the last atom had 1 eV or was on its way out, or at a limit of time or steps. It goes on for up to 510 fs after the hardest collision while a halogen, or a projectile heavier than He, is driven in and most of the energy is potential, since it may then rebound. If a bond has changed, an atom other than H is over 2 Å from its place, or the slab has gained or lost an atom, it's then relaxed with its back held, which is a sudden quench.", "surface": "The slab was cut from the bulk crystal, with 3 trilayers, of which the lowest is held. Some of the top layer's O were each exchanged for two Cl, at places that were sought with the learned potential PET-MAD and ranked in r²SCAN+rVV10. Its back has the same ending, which is held too. Its Cl are crowded, as close as about 3 Å, so taking one off also releases strain. For this impact it was repeated sideways, to 2 times the area. The cell is Hf₇₂Cl₄₈O₁₂₀, over 262 Å², and 11.3 Å thick. Here only 84 atoms count as its back, and the rest are free.", "known_errors": "This is one trajectory, and no yield or mean. The first collision changes smoothly with the aim and the energy, but what leaves and what damage stays can change wholly with a shift of a few tenths of an Å, as a real surface's vibrations would bring. The surface is undamaged, where one under a plasma is soon disordered. The electrons stay in their ground state, so an ion's neutralisation energy and any heating of the electrons are left out. Along the part of its path that lies no more than 1 Å outside the slab, Lindhard and Scharff's formula puts the projectile's loss to them at 1.0 eV (7% of its energy), which is only a rough guide for so slow an atom, and ignores the slab's gap, which should lessen it. The usual cells' sizes and frictions were tested with the learned potential NEP89 and a ZBL repulsion, on 780 impacts of Ar at 25 to 75 eV on 13 surfaces, against cells of about 800 to 1,500 atoms, which for the amorphous ones were wider but no deeper. The projectile's fate was the same in 97%, and the energy that it kept differed by a mean 0.4% of the impact's. Where either cell lost an atom off its top, both lost as many in about 70%. The counts of broken bonds differed by 28% of their mean. This sort of impact hasn't been checked against measurements.", "depths": "Depths count down from the host's top, which is the highest atom of its own elements in the slab at rest, outside any loose molecule, and are negative above that. Bonds are judged by distance.", "first_atoms_near_the_line_of_flight_in_r²SCAN": [{"atom": "Hf", "depth_Å": 0.02, "off_the_line_by_Å": 0.1, "bonded_to": "3 Cl and 4 O", "its_shortest_bond_Å": 2.02, "Bader_charge_e": 2.55}, {"atom": "O", "depth_Å": 1.53, "off_the_line_by_Å": 1.27, "bonded_to": "3 Hf", "its_shortest_bond_Å": 2.02, "Bader_charge_e": -1.3}, {"atom": "O", "depth_Å": 1.42, "off_the_line_by_Å": 1.76, "bonded_to": "4 Hf", "its_shortest_bond_Å": 2.09, "Bader_charge_e": -1.29}, {"atom": "O", "depth_Å": 3.74, "off_the_line_by_Å": 0.63, "bonded_to": "3 Hf", "its_shortest_bond_Å": 2.04, "Bader_charge_e": -1.28}], "outcome_in_r²SCAN": "The Ar is reflected, and keeps 5.09 eV (33.9% of its energy). Nothing else leaves within 233 fs. No bond is left broken or new.", "the_trajectory_in_r²SCAN": {"fs": 233, "steps": 95, "the_projectile's_greatest_depth_Å": -1.74, "its_closest_approaches_Å": {"Cl": 2.28, "Hf": 1.84, "O": 2.57}, "what_came_clear": [{"what": "Ar", "through": "the top", "clear_after_fs": 127, "kinetic_energy_far_away_eV": 5.09, "degrees_from_the_normal": 15, "turned_by_degrees": 165, "cost_of_the_rest_of_its_way_when_taken_out_eV": 0.01}], "greatest_kinetic_energy_of_one_of_the_slab's_atoms_eV": {"O": {"in_the_trajectory": 0.19, "from_a_head-on_collision_of_two_free_atoms": 12.25}, "Hf": {"in_the_trajectory": 3.12, "from_a_head-on_collision_of_two_free_atoms": 8.97}, "Cl": {"in_the_trajectory": 1.57, "from_a_head-on_collision_of_two_free_atoms": 14.95}}, "where_the_energy_is_at_the_end_eV": {"the_motion_of_all_that_left": 5.09, "the_motion_of_all_that_stayed": 3.04, "potential_energy": 6.27, "taken_up_by_friction": 0.83, "lost_by_the_total's_error": -0.23}, "some_steps": {"columns": ["fs", "the projectile's depth, Å", "its kinetic energy, eV", "its nearest atom, Å", "the slab's kinetic energy, eV", "the potential energy, eV"], "rows": [[1.3, -4.79, 15.03, "Cl 3.72", 0.0, -0.03], [8.9, -4.14, 14.97, "Cl 3.20", 0.0, 0.03], [16.6, -3.49, 14.44, "Cl 2.74", 0.01, 0.56], [24.3, -2.86, 12.53, "Cl 2.40", 0.14, 2.35], [34.3, -2.16, 7.91, "Hf 2.19", 1.42, 5.69], [44.2, -1.75, 0.81, "Hf 1.84", 3.9, 10.37], [54.8, -1.93, 3.24, "Hf 2.20", 5.8, 5.97], [68.4, -2.5, 4.68, "Cl 2.79", 5.08, 5.31], [81.9, -3.13, 4.94, "Cl 3.06", 4.74, 5.39], [95.1, -3.75, 5.06, "Cl 3.33", 3.82, 6.2], [108.2, -4.38, 5.11, "Cl 3.60", 3.42, 6.53], [121.3, -5.01, 5.11, "Cl 3.95", 3.49, 6.41], [161.4, null, null, null, 4.23, 5.47], [203.4, null, null, null, 3.44, 6.01]]}}, "the_hardest_collision": {"about": "The step with the greatest force on the projectile, before anything had left. Its potential energy counts from the slab at rest and the projectile far away, and is a single point in each method on r²SCAN's structures.", "fs": 44.2, "depth_Å": -1.75, "nearest_atom": "Hf", "distance_Å": 1.84, "r²SCAN_force_eV_per_Å": 28.2, "the_projectile's_kinetic_energy_eV": 0.81, "potential_energy_eV": {"r²SCAN": 10.37, "r²SCAN+rVV10": 10.15, "PBEsol": 9.62, "RPBE": 11.25}, "the_methods'_spread": "1.63 eV, which is 11% of the impact's energy"}, "tests": [{"test": "The whole impact again in PBEsol, on the slab relaxed in that at the same lattice", "note": "This one first stopped at 182 fs, and was continued in case a displaced atom had been slow only at its turning point.", "outcome": "The Ar is reflected, and keeps 5.39 eV (36.0% of its energy). Nothing else leaves within 554 fs. No bond is left broken or new.", "the_projectile's_greatest_depth_Å": -1.69, "the_fastest_recoil_eV": 3.57}, {"test": "The whole impact again in RPBE, on the slab relaxed in that at the same lattice", "note": "This one first stopped at 186 fs, and was continued in case a displaced atom had been slow only at its turning point.", "outcome": "The Ar is reflected, and keeps 5.30 eV (35.3% of its energy). Nothing else leaves within 555 fs. Once relaxed, atoms of the slab that have moved by over 1 Å: none. The furthest move is 0.70 Å. Bonds between its remaining atoms that are broken: 1 Hf–Cl. New ones: none. That is only a rearrangement, within 0.2 eV of the untouched slab's energy.", "the_projectile's_greatest_depth_Å": -1.76, "the_fastest_recoil_eV": 2.98}], "starting_structure": {"about": "36 atoms at and beneath the first contact, relaxed in r²SCAN. All places are in Cartesian Å, with x and y from the aim, and z from the host's top. The line of flight crosses x = y = 0 at z = -0.02.", "cell": [[6.925, 11.033, 0.0], [-16.815, 11.033, 0.0], [0.0, 0.0, 25.3]], "r²SCAN_gap_on_these_k-points_eV": 3.57, "atoms": ["Cl -1.21 -3.49 2.14", "Cl -0.54 3.87 2.15", "Cl -2.01 -0.24 1.66", "Cl 1.59 -1.30 1.45", "Cl -4.03 2.37 1.45", "Cl 1.63 1.67 1.11", "O -0.90 1.83 -0.01", "O 4.72 -1.86 -0.01", "Hf -0.09 -0.03 -0.02", "Hf -0.52 -3.80 -0.15", "Hf 0.14 3.57 -0.16", "O -0.89 -1.86 -0.34", "Hf 3.38 2.22 -0.59", "Hf -2.88 -1.45 -0.59", "O 1.46 -3.41 -0.63", "O -4.14 0.25 -0.64", "O 2.12 3.94 -0.63", "Hf 2.80 -1.80 -0.75", "Hf -2.81 1.88 -0.76", "O 3.63 0.19 -1.00", "O -2.62 -3.49 -1.00", "O -1.99 3.88 -1.01", "O -1.76 0.11 -1.42", "O 1.13 -0.56 -1.53", "O 0.14 3.05 -2.29", "O -0.50 -4.32 -2.28", "O 2.88 2.09 -2.64", "O -3.38 -1.59 -2.64", "O -2.60 2.01 -2.88", "O 2.99 -1.66 -2.88", "O -0.95 -1.79 -3.35", "Hf -2.10 -0.01 -3.51", "Hf 0.97 -1.16 -3.56", "O -0.17 0.60 -3.74", "Hf 1.08 2.23 -3.89", "O 2.27 0.39 -4.43"]}, "run_times": ["r²SCAN relaxation in VASP, 2 runs (240 atoms): 2,219 to 4,920 s each on 32 vCPUs (AMD EPYC).", "single points of a free atom or molecule in VASP, in several spin states (r²SCAN) (1 atoms): 32 s on 16 vCPUs (AMD EPYC).", "a leg of a r²SCAN trajectory in VASP, 4 runs (241 atoms): 1,269 to 7,554 s each on 32 vCPUs (AMD EPYC, Intel Xeon).", "r²SCAN relaxation in VASP, after an impact (240 atoms): 5,682 s on 32 vCPUs (AMD EPYC).", "single points in VASP (r²SCAN, r²SCAN+rVV10, PBEsol, RPBE), 2 runs (240 to 241 atoms): 1,848 to 2,467 s each on 32 vCPUs (AMD EPYC).", "single points of a free atom or molecule in VASP, in several spin states (r²SCAN, r²SCAN+rVV10, PBEsol, RPBE) (1 atoms): 54 s on 16 vCPUs (AMD EPYC).", "r²SCAN single point in VASP, with Bader's charges by critic2 (240 atoms): 715 s on 32 vCPUs (AMD EPYC).", "PBEsol relaxation in VASP (240 atoms): 2,263 s on 32 vCPUs (AMD EPYC).", "single points of a free atom or molecule in VASP, in several spin states (PBEsol) (1 atoms): 13 s on 16 vCPUs (AMD EPYC).", "a leg of a PBEsol trajectory in VASP, 6 runs (241 atoms): 1,141 to 8,035 s each on 32 vCPUs (AMD EPYC).", "PBEsol relaxation in VASP, after an impact (240 atoms): 6,546 s on 32 vCPUs (AMD EPYC).", "RPBE relaxation in VASP (240 atoms): 2,508 s on 32 vCPUs (Intel Xeon).", "single points of a free atom or molecule in VASP, in several spin states (RPBE) (1 atoms): 24 s on 16 vCPUs (AMD EPYC).", "a leg of a RPBE trajectory in VASP, 7 runs (241 atoms): 3,254 to 7,600 s each on 32 vCPUs (AMD EPYC).", "RPBE relaxation in VASP, after an impact, 2 runs (240 atoms): 3,496 to 5,951 s each on 32 vCPUs (AMD EPYC)."]}